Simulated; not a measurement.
{"material": "I4/mmm NbGa₃(001) on I-42d MgGeAs₂(001)", "family": "metals on semiconductors and insulators", "design": {"substrate": "MgGeAs2", "film": "NbGa3", "fit": 1}, "method": "One abrupt interface between two stoichiometric slabs in vacuum, at 0 K, with the film strained to the substrate. Indices are on the axes of each space group's standard setting. Each crystal was relaxed beforehand in r²SCAN+rVV10 in VASP. The learned potential PET-MAD ranked its faces and endings, and with D3 chose the arrangement, and but for magnetic metals and some other magnets set the film's thinning and inner displacements and each slab's far face, which DFT holds as they are. r²SCAN+rVV10 in our DFT code (PAW, 480 eV, dipole correction) relaxed up to 6 Å on each side of the interface, and the same atoms of each slab alone, for up to three pairs of endings. The values are those of the pair with the highest work of separation less the cost of its two cuts, which is the potential's less what the bare slabs gain in DFT. Band edges are those of the unstrained bulk crystals in HSE06, plus any spin–orbit shift from r²SCAN in VASP, lined up by the atoms' potentials in each slab's middle, and followed to the interface along any field there.", "check_against_measurements": {"summary": "The barriers were compared with published measurements on 249 pairs, whatever face was measured and with a pair's two barriers related by its measured gap, and were 0.45 eV off for electrons and 0.53 for holes (root mean square), with the largest misses on wide gaps. Their differences between two substrates under one metal beat predicting none, though for electrons only narrowly without the gaps of over 5 eV, but those between two metals on one substrate didn't: they were 0.44 eV off against 0.38, though 70% of those measured at 0.2 eV or more had the right sign. The works were compared with those of 62 pairs, mostly from liquid drops on ceramics or glass and then raised by 28% (the median by which the solid metals' calculated surface energies exceed their liquids' measured surface tensions), and were 0.76 J/m² too high on average, most of all on nitrides, SiC and diamond, and their differences were worse than predicting none (1.04 against 0.54 J/m²). The dipole is unchecked. Where two metals' barriers were calculated to differ by 0.65 eV or more, the measured difference was typically a third of that, so a ranking of metals is the calculation's, and may not hold in real contacts. The 25 electron barriers that were calculated at 0.6 eV or less, with 1.5 eV or more for holes, were 0.5 eV too low on average. About a fifth of the library was added after this comparison: most of its magnets, ordered alloys and semimetals, every crystal of over 24 atoms, and those with Pr, Nd or a noble gas. Eleven electron barriers with those metals, seven of them Cr's, were then 0.77 eV off, or 0.43 without Cr on BN, which was 2.2 eV too low. Three more were stopped unfinished.", "properties": {"electron barrier": {"bar": "missed, with an error in a change of substrate of 0.63 eV, against a bar of 0.40 and 1.31 for predicting no change", "least_change_taken_as_resolved": "0.65 eV"}, "hole barrier": {"bar": "missed, with an error in a change of substrate of 0.80 eV, against a bar of 0.40 and 1.71 for predicting no change", "least_change_taken_as_resolved": "0.8 eV"}}, "failed": {"a barrier's change between two metals on one substrate": "an error of 0.44 eV, against a bar of 0.40 and 0.38 for predicting no change", "work of separation": "an error in a change of 1.04 J/m², against a bar of 0.45 and 0.54 for predicting no change"}}, "known_limit": "Against measurements of liquid metals on crystals with a gap, this method's works of separation did worse than predicting no change. They are those of ideal, clean faces, and can be many times the measured ones, above all on diamond, SiC and nitrides. Our DFT code often warns that a k-mesh, which is shifted off Γ, lacks the crystal's symmetry. For 107 bulk crystals with that warning, the HSE06 gaps were within 0.1 eV of VASP's. Its effect on the slabs is untested.", "warnings": ["Nothing tests how far the two crystals would react in time, or whether this interface could be grown. Other faces, endings or oxygen contents can give very different values."], "caution": "Some of these results are doubtful; see the notes after them.", "substrate": {"formula": "MgGeAs2", "space_group": "I-42d", "lattice_lengths_A": [5.944, 5.944, 11.071], "face": "(001)", "cells_in_the_ending": 1, "outer_planes_before_relaxing": "As, MgGe at 1.4 Å, As₂ at 2.8 Å (the cut goes through a plane of As₂, and leaves it partly filled, with As)", "on_the_relaxed_bare_face": "each element's outermost atom lies at a depth of 0.0 Å for As, 0.7 Å for Mg and 1.6 Å for Ge", "hse06_gap_eV": 1.51, "r2scan_rvv10_gap_without_spin_orbit_coupling_eV": 1.25, "spin_orbit_coupling_included": true, "bare_ionisation_energy_eV": 5.27, "bare_electron_affinity_eV": 3.76}, "film": {"formula": "NbGa3", "space_group": "I4/mmm", "lattice_lengths_A": [3.779, 3.779, 8.69], "face": "(001)", "cells_in_the_ending": 1, "outer_planes_before_relaxing": "NbGa, Ga₂ at 2.2 Å", "on_the_relaxed_bare_face": "each element's outermost atom lies at a depth of 0.0 Å for Ga and 0.5 Å for Nb", "note": "The lattice lengths are the unstrained crystal's, and the bare levels the strained film's.", "bare_work_function_eV": 4.37}, "fit": "5 cells of NbGa₃(001) on 2 of MgGeAs₂(001), with [2-10] along [110], in 70.7 Å² and 124 atoms; the film is strained by −0.5% and −0.5% in the plane and +0.3% along its normal", "values": {"electron_barrier_eV": 1.07, "hole_barrier_eV": 0.44, "work_of_separation_J_per_m2": 1.86, "shortest_distance_across_A": 2.49, "interface_dipole_eV": -0.45}, "standard_errors": {}, "definitions": {"electron_barrier_eV": "The substrate's conduction edge less the Fermi level.", "hole_barrier_eV": "The Fermi level less the substrate's valence edge.", "work_of_separation_J_per_m2": "The energy to part the interface into two relaxed slabs, with the film still strained.", "shortest_distance_across_A": "The shortest distance between an atom of the substrate and one of the film.", "interface_dipole_eV": "How far joining raises the film's levels against the substrate's, from where a common vacuum level puts them."}, "search": ["the learned potential PET-MAD, with D3's dispersion, relaxed 32 placings of 2 pairs of endings, and has a work of separation of 2.27 J/m² for this one", "MgGeAs₂ ends, before relaxing and in one cell of its face, in As, MgGe at 1.4 Å, As₂ at 2.8 Å (the cut goes through a plane of As₂, and leaves it partly filled, with As)", "NbGa₃ ends, before relaxing and in one cell of its face, in NbGa, Ga₂ at 2.2 Å"], "other_endings": ["in the same DFT with NbGa₃ ending in Ga₂, NbGa at 2.2 Å, which ranks 0.27 J/m² behind: electron barrier 0.99 eV, hole barrier 0.52 eV, dipole −0.12 eV and work of separation 1.57 J/m², with a bare work function of 4.62 eV for NbGa₃ and Ga–As nearest across (its joined cell's furthest atom, of As, moved 0.71 Å; less sure, for a rearranged bare slab)"], "bonding": "shortest distance across 2.49 Å (Ga–As, the film's atom first); contacts within 1.17 times their covalent radii and 0.7 Å of both atoms' shortest: Ga–As 5.7 per nm² at 2.49–2.67 Å, Nb–As 5.7 per nm² at 2.65–2.81 Å, Ga–Ge 1.4 per nm² at 2.69 Å, Nb–Ge 2.8 per nm² at 2.72–2.95 Å, Ga–Mg 5.7 per nm² at 2.90–3.04 Å, Nb–Mg 4.2 per nm² at 3.19–3.29 Å", "structure": {"cell_A": [[5.944, 5.944, 0.0], [-5.944, 5.944, 0.0], [0.0, 0.0, 48.0]], "symbols": "As Mg Ge As As Mg Ge As As Mg Ge As As Mg Ge As As Mg Ge As As Mg Ge As As Mg Ge As As Mg Ge As As Mg Ge As As Mg Ge As As Mg Ge As As Mg Ge As As Mg Ge As As Mg Ge As As Mg Ge As As Mg Ge As Ga Ga Nb Ga Ga Ga Nb Ga Ga Ga Nb Ga Ga Ga Nb Ga Ga Ga Nb Ga Ga Ga Nb Ga Ga Ga Nb Ga Ga Ga Nb Ga Ga Ga Nb Ga Ga Ga Nb Ga Ga Ga Nb Ga Ga Ga Nb Ga Ga Ga Nb Ga Ga Ga Nb Ga Ga Ga Nb Ga", "substrate_atoms": 64, "positions_from_the_learned_potential_A": [[3.68, 4.07, 6.77], [-0.21, 3.31, 8.11], [-2.63, 5.51, 8.48], [1.44, 4.6, 9.66], [-1.4, 7.3, 9.55], [-2.97, 8.87, 10.99], [0.0, 0.03, 11.06], [1.34, 1.49, 12.42], [-1.34, 10.4, 12.42], [-2.97, 5.94, 13.8], [0.0, 2.97, 13.8], [-1.49, 7.58, 15.19], [1.49, 4.31, 15.19], [0.0, 0.0, 16.57], [2.97, 2.97, 16.57], [4.31, 4.46, 17.95], [-4.31, 7.43, 17.95], [0.0, 2.97, 19.34], [-2.97, 5.94, 19.34], [1.49, 4.61, 20.72], [-1.49, 7.28, 20.72], [2.97, 2.97, 22.11], [0.0, 0.0, 22.11], [1.36, 1.48, 23.44], [-1.3, 10.39, 23.53], [-3.07, 5.95, 24.94], [0.02, 2.94, 24.8], [-1.57, 7.67, 26.23], [1.37, 4.41, 26.2], [5.42, 5.67, 27.58], [2.91, 3.17, 27.66], [-4.19, 6.91, 28.22], [-2.26, 4.07, 6.77], [-0.21, 9.25, 8.11], [3.32, 5.51, 8.48], [-4.51, 4.6, 9.66], [4.55, 7.3, 9.55], [2.98, 8.87, 10.99], [0.0, 5.97, 11.06], [1.34, 7.43, 12.42], [-1.34, 4.46, 12.42], [2.97, 5.94, 13.8], [0.0, 8.92, 13.8], [-1.49, 1.63, 15.19], [1.49, 10.26, 15.19], [0.0, 5.94, 16.57], [-2.97, 2.97, 16.57], [-1.63, 4.46, 17.95], [1.63, 7.43, 17.95], [0.0, 8.92, 19.34], [2.97, 5.94, 19.34], [-4.46, 4.61, 20.72], [4.46, 7.28, 20.72], [-2.97, 2.97, 22.11], [0.0, 5.94, 22.11], [1.35, 7.43, 23.45], [-1.37, 4.49, 23.51], [2.94, 5.96, 24.83], [0.08, 8.88, 24.91], [-1.52, 1.69, 26.16], [1.45, 10.26, 26.4], [-0.46, 5.72, 27.64], [-2.57, 3.27, 27.74], [1.91, 7.04, 28.38], [-4.2, 6.96, 41.21], [5.31, 5.77, 41.23], [-4.79, 5.17, 38.87], [-0.04, 1.61, 39.05], [5.31, 5.77, 36.76], [-4.2, 6.96, 36.76], [-0.04, 1.61, 34.58], [-4.79, 5.18, 34.56], [-4.21, 6.97, 32.37], [5.33, 5.77, 32.39], [-1.3, 4.01, 30.22], [-0.12, 1.71, 29.79], [-0.63, 5.77, 41.21], [-3.02, 4.58, 41.23], [-1.23, 3.98, 38.87], [-2.41, 6.36, 39.05], [-3.01, 4.58, 36.76], [-0.63, 5.77, 36.76], [-2.41, 6.36, 34.59], [-1.23, 3.99, 34.53], [-0.63, 5.76, 32.37], [-3.01, 4.62, 32.38], [2.41, 2.77, 30.28], [-2.36, 6.35, 29.82], [0.56, 9.34, 41.21], [-1.83, 8.15, 41.23], [-0.04, 7.55, 38.87], [-1.23, 9.93, 39.05], [-1.82, 8.15, 36.76], [0.56, 9.34, 36.76], [-1.22, 9.93, 34.6], [-0.03, 7.55, 34.56], [0.53, 9.33, 32.4], [-1.81, 8.13, 32.38], [3.55, 6.3, 30.32], [-1.18, 9.87, 29.74], [-1.82, 2.21, 41.21], [1.74, 6.96, 41.23], [3.53, 6.36, 38.87], [2.34, 8.74, 39.05], [1.75, 6.96, 36.76], [-1.82, 2.2, 36.76], [2.34, 8.74, 34.58], [3.53, 6.36, 34.55], [-1.81, 2.2, 32.37], [1.75, 6.93, 32.4], [-4.83, 5.25, 30.3], [2.3, 8.79, 30.21], [2.93, 4.58, 41.21], [0.55, 3.4, 41.23], [2.34, 2.79, 38.87], [1.15, 5.17, 39.05], [0.56, 3.39, 36.76], [2.94, 4.58, 36.76], [1.15, 5.17, 34.59], [2.34, 2.79, 34.53], [2.96, 4.56, 32.39], [0.56, 3.39, 32.34], [-0.01, 7.51, 30.31], [1.16, 5.04, 29.94]], "relaxed_positions_A": [[3.68, 4.07, 6.77], [-0.21, 3.31, 8.11], [-2.63, 5.51, 8.48], [1.44, 4.6, 9.66], [-1.4, 7.3, 9.55], [-2.97, 8.87, 10.99], [0.0, 0.03, 11.06], [1.34, 1.49, 12.42], [-1.34, 10.4, 12.42], [-2.97, 5.94, 13.8], [0.0, 2.97, 13.8], [-1.49, 7.58, 15.19], [1.49, 4.31, 15.19], [0.0, 0.0, 16.57], [2.97, 2.97, 16.57], [4.31, 4.46, 17.95], [-4.31, 7.43, 17.95], [0.0, 2.97, 19.34], [-2.97, 5.94, 19.34], [1.49, 4.61, 20.72], [-1.49, 7.28, 20.72], [2.97, 2.97, 22.11], [0.0, 0.0, 22.11], [1.37, 1.48, 23.43], [-1.3, 10.38, 23.53], [-3.03, 5.95, 24.88], [0.03, 2.93, 24.81], [-1.56, 7.63, 26.24], [1.38, 4.39, 26.22], [5.46, 5.67, 27.6], [2.89, 3.08, 27.65], [-4.17, 6.88, 28.29], [-2.26, 4.07, 6.77], [-0.21, 9.25, 8.11], [3.32, 5.51, 8.48], [-4.51, 4.6, 9.66], [4.55, 7.3, 9.55], [2.98, 8.87, 10.99], [0.0, 5.97, 11.06], [1.34, 7.43, 12.42], [-1.34, 4.46, 12.42], [2.97, 5.94, 13.8], [0.0, 8.92, 13.8], [-1.49, 1.63, 15.19], [1.49, 10.26, 15.19], [0.0, 5.94, 16.57], [-2.97, 2.97, 16.57], [-1.63, 4.46, 17.95], [1.63, 7.43, 17.95], [0.0, 8.92, 19.34], [2.97, 5.94, 19.34], [-4.46, 4.61, 20.72], [4.46, 7.28, 20.72], [-2.97, 2.97, 22.11], [0.0, 5.94, 22.11], [1.34, 7.43, 23.45], [-1.35, 4.46, 23.51], [2.93, 5.94, 24.82], [0.07, 8.88, 24.91], [-1.52, 1.66, 26.16], [1.47, 10.28, 26.36], [-0.45, 5.68, 27.67], [-2.57, 3.26, 27.71], [1.92, 7.06, 28.41], [-4.2, 6.97, 41.31], [5.31, 5.78, 41.33], [-4.79, 5.18, 38.97], [-0.04, 1.62, 39.15], [5.31, 5.78, 36.86], [-4.2, 6.97, 36.86], [-0.04, 1.63, 34.66], [-4.8, 5.19, 34.65], [-4.22, 6.97, 32.43], [5.31, 5.78, 32.45], [-1.31, 4.03, 30.26], [-0.13, 1.73, 29.87], [-0.63, 5.79, 41.31], [-3.02, 4.6, 41.33], [-1.23, 3.99, 38.97], [-2.42, 6.37, 39.15], [-3.01, 4.59, 36.86], [-0.63, 5.78, 36.86], [-2.42, 6.38, 34.65], [-1.23, 4.0, 34.62], [-0.63, 5.78, 32.42], [-3.01, 4.61, 32.44], [2.4, 2.79, 30.31], [-2.35, 6.37, 29.91], [0.56, 9.35, 41.31], [-1.83, 8.16, 41.33], [-0.04, 7.56, 38.97], [-1.23, 9.94, 39.15], [-1.82, 8.16, 36.86], [0.56, 9.35, 36.86], [-1.23, 9.94, 34.66], [-0.04, 7.56, 34.65], [0.54, 9.34, 32.46], [-1.82, 8.15, 32.44], [3.53, 6.33, 30.38], [-1.19, 9.9, 29.86], [-1.82, 2.22, 41.31], [1.74, 6.97, 41.33], [3.53, 6.37, 38.97], [2.34, 8.75, 39.15], [1.75, 6.97, 36.86], [-1.82, 2.21, 36.86], [2.34, 8.76, 34.65], [3.53, 6.38, 34.65], [-1.83, 2.21, 32.42], [1.74, 6.95, 32.45], [-4.85, 5.28, 30.37], [2.29, 8.85, 30.15], [2.93, 4.6, 41.31], [0.55, 3.41, 41.33], [2.34, 2.81, 38.97], [1.15, 5.18, 39.15], [0.56, 3.4, 36.86], [2.93, 4.59, 36.86], [1.14, 5.18, 34.66], [2.34, 2.81, 34.63], [2.95, 4.58, 32.44], [0.55, 3.39, 32.41], [0.0, 7.53, 30.35], [1.15, 5.06, 30.02]], "largest_force_eV_per_A": 0.029}, "notes_on_the_results": {"warnings": ["MgGeAs₂'s bare levels, and so the dipole, are those of its partly filled plane, and may be far from a real surface's. So may the line-up, where the crystals hardly bond.", "Alone, the slab of MgGeAs₂ has rearranged, moving an atom of Mg by 1.2 Å. Its bare levels are that slab's, and the work is measured against it."]}, "run_times": ["structure search with the learned potential PET-MAD and D3 (124 atoms): 171 s on 16 vCPUs (AMD EPYC).", "r²SCAN+rVV10 potentials and edges of a bulk crystal in our DFT code (8 atoms): 6 s on 16 vCPUs (AMD EPYC).", "HSE06 band edges of a bulk crystal in our DFT code (8 atoms): 21 s on 16 vCPUs (AMD EPYC).", "r²SCAN+rVV10 relaxation of a slab in our DFT code, 5 runs (60 to 124 atoms): 106 to 496 s each on 16 vCPUs (Intel Xeon).", "r²SCAN+rVV10 single point of a slab in our DFT code, 5 runs (60 to 124 atoms): 52 to 479 s each on 16 vCPUs (Intel Xeon)."]}